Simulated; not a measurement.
{"formula": "LaSc2Ni9", "space_group": "R-3m", "property": "orbital make-up of the electronic states", "method": {"name": "r²SCAN, with Löwdin's projections of the states", "program": "our DFT code", "known_error": "In our tests on 61 crystals, our DFT code and VASP agreed within 0.05 eV on a centre and 1 point on a share nine times in ten, but another choice of orbitals often changes a share by 10 to 60% of itself, and typically moves a centre by 0.1 eV, or by 0.3 for an early metal's d and 0.7 for a metal's p."}, "notes": ["Our DFT code projects the states on free atoms' orbitals, made orthogonal by Löwdin's method, and our own script averages over energy, so counts and shares are approximate.", "A shell's centre is the mean energy of the middle 80% of its filled states, over all its element's atoms, and its marks are the means around their 10% and 90% points. Its count includes its share of the bonds, so a formally empty shell has one too.", "Energies are from the Fermi level, and states are counted down to −12 eV, or −17 for La 5d and Sc 3d. A shell may have gaps between its marks, so its centre is a mean and needn't be a level. Weight in a distant band can pull a mark far out, and the centre too.", "Densities of states are of both spins, and are converged to about 5%, except beside narrow peaks and in dips. Those at the Fermi level are averaged over about 0.1 eV, so beside a steep edge they take in its tail.", "The rest of the states lies in shells that aren't named, such as most elements' outer s, or in no orbital, as between the atoms. Most metals' empty p shells aren't projected on, so their neighbours' counts and shares take in part of that weight.", "The d shells of La and Sc are wide enough to take in part of the neighbours' states, so their weight in the filled states and at the Fermi level can be too high.", "The f shell of La is empty in the free atom, so its count is mixed in from other states, and its weight in the filled states and at the Fermi level depends much on the projection."], "caution": "The crystal's structure or ground state is in some doubt; see the notes after the results.", "structure": {"cell": {"a": 4.887, "c": 23.682}, "sites": [["La", "3a", 0, 0, 0], ["Sc", "6c", 0, 0, 0.1425], ["Ni", "3b", 0, 0, 0.5], ["Ni", "6c", 0, 0, 0.3334], ["Ni", "18h", 0.1648, 0.8352, 0.2474]], "relaxed_in": "r²SCAN", "starting_structure": "a guess, made by putting other elements into a known structure and scaling its cell"}, "values": {"filled_shells": {"La 5d": {"electrons_per_atom": 2.7, "centre_eV": -2.92, "lower_mark_eV": -5.0, "upper_mark_eV": -0.7}, "La 4f": {"electrons_per_atom": 0.3, "centre_eV": -1.91, "lower_mark_eV": -3.5, "upper_mark_eV": -0.5}, "Sc 3d": {"electrons_per_atom": 1.9, "centre_eV": -2.39, "lower_mark_eV": -4.4, "upper_mark_eV": -0.6}, "Ni 3d": {"electrons_per_atom": 8.8, "centre_eV": -1.96, "lower_mark_eV": -3.4, "upper_mark_eV": -0.6}}, "states_at_the_fermi_level_per_eV_per_atom": 0.83, "mean_states_per_eV_per_atom_in_ranges_from_the_fermi_level": {"−1.5 to 0 eV": 1.83, "−0.3 to 0 eV": 0.86, "0 to 0.3 eV": 0.74, "0 to 1.5 eV": 0.76}, "shares_at_the_fermi_level_percent": {"Ni 3d": 69, "Sc 3d": 9, "La 5d": 5, "La 4f": 1, "the rest": 17}, "states_at_the_fermi_level_per_eV_per_atom_of_its_element": {"La 5d": 0.47, "La 4f": 0.063, "Sc 3d": 0.47, "Ni 3d": 0.76}}, "ground_state": {"method": "r²SCAN", "program": "our DFT code", "energy_above_hull_meV_per_atom": 0, "magnetic_order": "ferromagnetic"}, "notes_on_the_results": {"notes": ["Within 1.5 eV of the Fermi level the density of states, per eV and atom and averaged over about 0.1 eV, is highest (2.85) at −1.05 eV. Within 1.5 eV of the Fermi level it is lowest (0.43) at +0.40 eV.", "The remaining notes are on the crystal's structure and ground state.", "DFT often gives a metal weak moments that the real one lacks, so this one's may not be real."]}, "run_times": {"this_property": ["Our DFT code, r²SCAN single point with density of states (12 atoms, 9×9×9 k-mesh, 16×16×16 k-mesh for the density of states, spin-polarised): 1.9 min on 16 vCPUs (Intel Xeon)."]}}